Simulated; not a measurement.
{"material": "Fd-3m Ge(100) on Pa-3 SrN₂O₆(100)", "family": "junctions of semiconductors and insulators", "design": {"substrate": "SrN2O6", "film": "Ge", "fit": 1}, "method": "One abrupt interface between two stoichiometric slabs in vacuum, at 0 K, with the film strained to the substrate. Indices are on the axes of each space group's standard setting. Each crystal was relaxed beforehand in r²SCAN+rVV10 in VASP. The learned potential PET-MAD ranked its faces and endings, and with D3 chose the arrangement, and but for magnetic metals and some other magnets set the film's thinning and inner displacements and each slab's far face, which DFT holds as they are. r²SCAN+rVV10 in our DFT code (PAW, 480 eV, dipole correction) relaxed up to 6 Å on each side of the interface, and the same atoms of each slab alone, for up to three pairs of endings. The values are those of the pair with the highest work of separation less the cost of its two cuts, which is the potential's less what the bare slabs gain in DFT. Band edges are those of the unstrained bulk crystals in HSE06, plus any spin–orbit shift from r²SCAN in VASP, lined up by the atoms' potentials in each slab's middle, and followed to the interface along any field there.", "check_against_measurements": {"summary": "The valence offsets were compared with published measurements on 103 pairs, whatever face was measured, and the conduction offsets on 40, many of them derived from measured gaps. They were 0.91 and 0.93 eV off (root mean square). Half of the valence offsets were within 0.38 eV, but 19 missed by over 1 eV, and the worst by 3.9 eV. Sorted afterwards, those with a face that is said to be made neutral by a partly filled plane, or with a warning of a field, did no better than predicting no change, and those with a gap of over 6 eV were about 1.2 eV off. The work and the dipole are unchecked. About a fifth of the library was added after this comparison: most of its magnets, ordered alloys and semimetals, every crystal of over 24 atoms, and those with Pr, Nd or a noble gas.", "properties": {"valence offset": {"bar": "missed, with a mean error in a change of 0.92 eV, against a bar of 0.35 and 1.76 for predicting no change", "least_change_taken_as_resolved": "0.95 eV"}, "conduction offset": {"bar": "missed, with a mean error in a change of 0.70 eV, against a bar of 0.35 and 1.42 for predicting no change", "least_change_taken_as_resolved": "0.95 eV"}}}, "known_limit": "Our DFT code often warns that a k-mesh, which is shifted off Γ, lacks the crystal's symmetry. For 107 bulk crystals with that warning, the HSE06 gaps were within 0.1 eV of VASP's. Its effect on the slabs is untested.", "warnings": ["Only those faces of SrN₂O₆ that have small cells were tried, so it may have one of lower energy.", "Nothing tests how far the two crystals would react in time, or whether this interface could be grown. Other faces, endings or oxygen contents can give very different values."], "caution": "Some of these results are doubtful; see the notes after them.", "substrate": {"formula": "SrN2O6", "space_group": "Pa-3", "lattice_lengths_A": [7.684, 7.684, 7.684], "face": "(100)", "cells_in_the_ending": 1, "outer_planes_before_relaxing": "O₄, N₂ at 0.5 Å, Sr₂O₂ at 1.7 Å, O₂ at 1.9 Å", "on_the_relaxed_bare_face": "each element's outermost atom lies at a depth of 0.0 Å for O, 0.6 Å for N and 1.9 Å for Sr", "hse06_gap_eV": 5.78, "r2scan_rvv10_gap_without_spin_orbit_coupling_eV": 4.31, "spin_orbit_coupling_included": true, "bare_ionisation_energy_eV": 9.64, "bare_electron_affinity_eV": 3.86}, "film": {"formula": "Ge", "space_group": "Fd-3m", "lattice_lengths_A": [5.658, 5.658, 5.658], "face": "(100)", "cells_in_the_ending": 1, "outer_planes_before_relaxing": "Ge, Ge at 1.4 Å, Ge at 2.8 Å", "note": "The lattice lengths are the unstrained crystal's, and the bare levels the strained film's.", "hse06_gap_eV": 0.67, "r2scan_rvv10_gap_without_spin_orbit_coupling_eV": 0.44, "spin_orbit_coupling_included": true, "bare_ionisation_energy_eV": 4.41, "bare_electron_affinity_eV": 3.74}, "fit": "4 cells of Ge(100) on 1 of SrN₂O₆(100), with [011] along [010], in 59.0 Å² and 162 atoms; the film is strained by −4.0% and −4.0% in the plane and +3.6% along its normal", "values": {"valence_offset_eV": 5.24, "conduction_offset_eV": 0.13, "work_of_separation_J_per_m2": 0.52, "shortest_distance_across_A": 2.19, "interface_dipole_eV": 0.01, "alignment": "between types I and II, as the two conduction edges are nearly level"}, "standard_errors": {"valence_offset_eV": 0.2, "conduction_offset_eV": 0.2, "interface_dipole_eV": 0.2}, "definitions": {"valence_offset_eV": "The film's valence edge less the substrate's.", "conduction_offset_eV": "The film's conduction edge less the substrate's.", "work_of_separation_J_per_m2": "The energy to part the interface into two relaxed slabs, with the film still strained.", "shortest_distance_across_A": "The shortest distance between an atom of the substrate and one of the film.", "interface_dipole_eV": "How far joining raises the film's levels against the substrate's, from where a common vacuum level puts them.", "standard_errors": "Rough allowances for tied endings, a field in a slab, charge in r²SCAN's bands or a semimetal's gap on the k-mesh. They aren't statistical, and leave out the method's own error."}, "search": ["the learned potential PET-MAD, with D3's dispersion, relaxed 32 placings, and has a work of separation of 0.63 J/m² for this one", "SrN₂O₆ ends, before relaxing and in one cell of its face, in O₄, N₂ at 0.5 Å, Sr₂O₂ at 1.7 Å, O₂ at 1.9 Å", "Ge ends, before relaxing and in one cell of its face, in Ge, Ge at 1.4 Å, Ge at 2.8 Å", "the far face of Ge, away from the interface, is capped with hydrogen, which the count of atoms includes"], "other_endings": [], "bonding": "shortest distance across 2.19 Å (Ge–O, the film's atom first); contacts within 1.17 times their covalent radii and 0.7 Å of both atoms' shortest: Ge–Sr 3.4 per nm² at 3.28 Å", "structure": {"cell_A": [[7.684, 0.0, 0.0], [0.0, 7.684, 0.0], [0.0, 0.0, 57.6]], "symbols": "O O O O N N O O Sr Sr O O N N O O O O O O O O N N O O Sr Sr O O N N O O O O O O O O N N O O Sr Sr O O N N O O O O O O O O N N O O Sr Sr O O N N O O O O O O O O N N O O Sr Sr O O N N O O O O Ge Ge Ge Ge Ge Ge Ge Ge Ge Ge Ge Ge Ge Ge Ge Ge H H Ge Ge Ge Ge Ge Ge Ge Ge Ge Ge Ge Ge Ge Ge Ge Ge H H Ge Ge Ge Ge Ge Ge Ge Ge Ge Ge Ge Ge Ge Ge Ge Ge H H Ge Ge Ge Ge Ge Ge Ge Ge Ge Ge Ge Ge Ge Ge Ge Ge H H", "substrate_atoms": 90, "positions_from_the_learned_potential_A": [[5.63, 3.28, 7.06], [5.9, 7.11, 7.06], [7.39, 2.01, 7.29], [4.14, 5.86, 7.3], [5.25, 6.26, 7.67], [6.28, 2.42, 7.67], [5.74, 5.78, 8.76], [5.78, 1.94, 8.75], [7.62, 0.01, 9.0], [3.91, 3.85, 9.0], [2.25, 1.55, 8.97], [1.59, 5.4, 8.98], [2.69, 1.15, 10.07], [1.15, 4.99, 10.08], [0.22, 5.59, 10.64], [3.62, 1.75, 10.64], [1.66, 3.98, 10.62], [2.17, 0.14, 10.62], [5.99, 0.17, 11.11], [5.53, 4.0, 11.11], [4.03, 5.57, 11.15], [7.5, 1.72, 11.15], [5.05, 5.03, 11.64], [6.48, 1.19, 11.64], [5.59, 5.52, 12.66], [5.94, 1.68, 12.66], [0.0, 3.84, 12.83], [3.84, 0.0, 12.83], [2.1, 2.17, 13.0], [1.74, 6.01, 13.0], [2.65, 2.65, 14.02], [1.2, 6.49, 14.02], [3.67, 2.1, 14.5], [0.17, 5.94, 14.5], [1.68, 7.52, 14.57], [2.17, 3.67, 14.57], [6.01, 3.67, 14.93], [5.52, 7.52, 14.93], [7.52, 2.1, 14.99], [4.01, 5.94, 14.99], [5.04, 6.49, 15.47], [6.49, 2.65, 15.47], [5.59, 6.01, 16.5], [5.94, 2.17, 16.5], [0.0, 0.0, 16.67], [3.84, 3.84, 16.67], [2.1, 1.68, 16.84], [1.74, 5.52, 16.84], [2.65, 1.2, 17.87], [1.2, 5.04, 17.87], [0.17, 5.59, 18.35], [3.67, 1.74, 18.35], [1.68, 4.01, 18.41], [2.17, 0.17, 18.41], [6.01, 0.17, 18.77], [5.52, 4.01, 18.77], [4.01, 5.59, 18.84], [7.52, 1.74, 18.84], [5.04, 5.04, 19.32], [6.49, 1.2, 19.32], [5.59, 5.52, 20.34], [5.94, 1.68, 20.34], [0.0, 3.84, 20.51], [3.84, 0.0, 20.51], [2.1, 2.16, 20.78], [1.75, 5.99, 20.78], [2.62, 2.61, 21.81], [1.22, 6.45, 21.81], [3.65, 2.06, 22.29], [0.2, 5.9, 22.29], [1.7, 7.46, 22.37], [2.14, 3.62, 22.38], [6.05, 3.65, 22.73], [5.48, 7.49, 22.73], [7.51, 2.05, 22.8], [4.02, 5.89, 22.8], [5.0, 6.49, 23.29], [6.52, 2.65, 23.29], [5.5, 6.08, 24.37], [6.01, 2.23, 24.37], [7.68, 7.62, 24.34], [3.85, 3.78, 24.34], [2.18, 1.54, 24.75], [1.69, 5.43, 24.74], [2.71, 1.01, 25.75], [1.15, 4.87, 25.72], [0.02, 5.39, 26.12], [3.83, 1.55, 26.14], [1.64, 3.9, 26.27], [2.24, 0.05, 26.33], [1.95, 5.05, 49.57], [1.94, 3.13, 48.14], [0.02, 3.13, 46.68], [0.02, 5.05, 45.22], [1.94, 5.04, 43.76], [1.94, 6.96, 42.29], [0.02, 6.96, 40.83], [0.02, 5.04, 39.36], [1.94, 5.04, 37.9], [1.94, 3.12, 36.43], [0.02, 3.12, 34.97], [0.02, 5.04, 33.5], [1.93, 5.04, 31.98], [1.96, 3.12, 30.46], [7.64, 3.0, 29.05], [6.88, 5.06, 27.99], [0.8, 5.05, 50.54], [3.14, 5.04, 50.51], [1.95, 1.21, 49.57], [1.94, 6.97, 48.14], [0.02, 6.97, 46.68], [0.02, 1.2, 45.22], [1.94, 1.2, 43.76], [1.94, 3.12, 42.29], [0.02, 3.12, 40.83], [0.02, 1.2, 39.36], [1.94, 1.2, 37.9], [1.94, 6.96, 36.43], [0.02, 6.96, 34.97], [0.02, 1.2, 33.5], [1.95, 1.2, 31.98], [1.92, 6.96, 30.46], [7.58, 7.1, 29.1], [7.14, 1.19, 27.44], [0.8, 1.2, 50.54], [3.14, 1.2, 50.51], [5.8, 5.05, 49.57], [5.78, 3.13, 48.14], [3.86, 3.13, 46.68], [3.86, 5.05, 45.22], [5.78, 5.04, 43.76], [5.78, 6.96, 42.29], [3.86, 6.96, 40.83], [3.86, 5.04, 39.36], [5.78, 5.04, 37.9], [5.78, 3.12, 36.43], [3.86, 3.12, 34.97], [3.86, 5.04, 33.5], [5.79, 5.05, 32.09], [5.83, 3.13, 30.67], [3.98, 3.26, 29.11], [4.42, 5.03, 27.44], [4.64, 5.05, 50.54], [6.98, 5.04, 50.51], [5.8, 1.21, 49.57], [5.78, 6.97, 48.14], [3.86, 6.97, 46.68], [3.86, 1.2, 45.22], [5.78, 1.2, 43.76], [5.78, 3.12, 42.29], [3.86, 3.12, 40.83], [3.86, 1.2, 39.36], [5.78, 1.2, 37.9], [5.78, 6.96, 36.43], [3.86, 6.96, 34.97], [3.86, 1.2, 33.5], [5.77, 1.21, 32.09], [5.75, 6.97, 30.66], [3.92, 6.84, 29.06], [4.68, 1.22, 28.0], [4.64, 1.2, 50.54], [6.98, 1.2, 50.51]], "relaxed_positions_A": [[5.63, 3.28, 7.06], [5.9, 7.11, 7.06], [7.39, 2.01, 7.29], [4.14, 5.86, 7.3], [5.25, 6.26, 7.67], [6.28, 2.42, 7.67], [5.74, 5.78, 8.76], [5.78, 1.94, 8.75], [7.62, 0.01, 9.0], [3.91, 3.85, 9.0], [2.25, 1.55, 8.97], [1.59, 5.4, 8.98], [2.69, 1.15, 10.07], [1.15, 4.99, 10.08], [0.22, 5.59, 10.64], [3.62, 1.75, 10.64], [1.66, 3.98, 10.62], [2.17, 0.14, 10.62], [5.99, 0.17, 11.11], [5.53, 4.0, 11.11], [4.03, 5.57, 11.15], [7.5, 1.72, 11.15], [5.05, 5.03, 11.64], [6.48, 1.19, 11.64], [5.59, 5.52, 12.66], [5.94, 1.68, 12.66], [0.0, 3.84, 12.83], [3.84, 0.0, 12.83], [2.1, 2.17, 13.0], [1.74, 6.01, 13.0], [2.65, 2.65, 14.02], [1.2, 6.49, 14.02], [3.67, 2.1, 14.5], [0.17, 5.94, 14.5], [1.68, 7.52, 14.57], [2.17, 3.67, 14.57], [6.01, 3.67, 14.93], [5.52, 7.52, 14.93], [7.52, 2.1, 14.99], [4.01, 5.94, 14.99], [5.04, 6.49, 15.47], [6.49, 2.65, 15.47], [5.59, 6.01, 16.5], [5.94, 2.17, 16.5], [0.0, 0.0, 16.67], [3.84, 3.84, 16.67], [2.1, 1.68, 16.84], [1.74, 5.52, 16.84], [2.65, 1.2, 17.87], [1.2, 5.04, 17.87], [0.17, 5.59, 18.35], [3.67, 1.74, 18.35], [1.68, 4.01, 18.41], [2.17, 0.17, 18.41], [6.01, 0.17, 18.77], [5.52, 4.01, 18.77], [4.01, 5.59, 18.84], [7.52, 1.74, 18.84], [5.04, 5.04, 19.32], [6.49, 1.2, 19.32], [5.59, 5.52, 20.34], [5.94, 1.68, 20.34], [0.0, 3.84, 20.51], [3.84, 0.0, 20.51], [2.1, 2.16, 20.68], [1.75, 6.0, 20.69], [2.64, 2.64, 21.7], [1.21, 6.48, 21.71], [3.68, 2.11, 22.17], [0.17, 5.95, 22.17], [1.7, 7.49, 22.27], [2.16, 3.66, 22.26], [6.05, 3.68, 22.63], [5.49, 7.52, 22.63], [7.51, 2.09, 22.69], [4.02, 5.93, 22.68], [5.01, 6.5, 23.18], [6.52, 2.66, 23.19], [5.54, 6.06, 24.23], [6.0, 2.21, 24.24], [7.72, 7.65, 24.35], [3.82, 3.81, 24.34], [2.16, 1.62, 24.56], [1.69, 5.46, 24.55], [2.7, 1.08, 25.55], [1.14, 4.92, 25.55], [0.07, 5.48, 25.98], [3.78, 1.64, 25.98], [1.64, 3.94, 26.09], [2.21, 0.09, 26.09], [1.94, 5.09, 49.44], [1.92, 3.17, 48.01], [0.0, 3.17, 46.55], [0.0, 5.09, 45.09], [1.93, 5.08, 43.63], [1.93, 7.0, 42.16], [0.0, 7.0, 40.7], [0.0, 5.08, 39.23], [1.93, 5.08, 37.77], [1.93, 3.16, 36.3], [0.0, 3.16, 34.84], [0.0, 5.08, 33.37], [1.91, 5.08, 31.85], [1.93, 3.16, 30.35], [7.63, 3.03, 28.93], [6.86, 5.11, 27.95], [0.78, 5.09, 50.41], [3.13, 5.08, 50.38], [1.94, 1.25, 49.44], [1.92, 7.01, 48.01], [0.0, 7.01, 46.55], [0.0, 1.24, 45.09], [1.93, 1.24, 43.63], [1.93, 3.16, 42.16], [0.0, 3.16, 40.7], [0.0, 1.24, 39.23], [1.93, 1.24, 37.77], [1.93, 7.0, 36.3], [0.0, 7.0, 34.84], [0.0, 1.24, 33.37], [1.94, 1.24, 31.86], [1.92, 7.01, 30.35], [7.59, 7.17, 28.98], [7.1, 1.24, 27.31], [0.78, 1.24, 50.41], [3.13, 1.24, 50.38], [5.79, 5.09, 49.44], [5.77, 3.17, 48.01], [3.85, 3.17, 46.55], [3.85, 5.09, 45.09], [5.77, 5.08, 43.63], [5.77, 7.0, 42.16], [3.85, 7.0, 40.7], [3.85, 5.08, 39.23], [5.77, 5.08, 37.77], [5.77, 3.16, 36.3], [3.85, 3.16, 34.84], [3.85, 5.08, 33.37], [5.77, 5.09, 31.95], [5.79, 3.17, 30.53], [3.93, 3.33, 28.98], [4.42, 5.08, 27.31], [4.63, 5.09, 50.41], [6.97, 5.08, 50.38], [5.79, 1.25, 49.44], [5.77, 7.01, 48.01], [3.85, 7.01, 46.55], [3.85, 1.24, 45.09], [5.77, 1.24, 43.63], [5.77, 3.16, 42.16], [3.85, 3.16, 40.7], [3.85, 1.24, 39.23], [5.77, 1.24, 37.77], [5.77, 7.0, 36.3], [3.85, 7.0, 34.84], [3.85, 1.24, 33.37], [5.76, 1.24, 31.95], [5.73, 7.01, 30.53], [3.9, 6.86, 28.93], [4.66, 1.26, 27.95], [4.63, 1.24, 50.41], [6.97, 1.24, 50.38]], "largest_force_eV_per_A": 0.225}, "notes_on_the_results": {"warnings": ["In r²SCAN's narrower gaps the two crystals' bands overlap, so charge that passes between them may make the offsets too small."]}, "run_times": ["structure search with the learned potential PET-MAD and D3 (162 atoms): 780 s on 16 vCPUs (AMD EPYC).", "r²SCAN+rVV10 potentials and edges of a bulk crystal in our DFT code, 2 runs (2 to 36 atoms): 3 to 6 s each on 16 vCPUs (AMD EPYC).", "HSE06 band edges of a bulk crystal in our DFT code (36 atoms): 16 s on 60 vCPUs (AMD EPYC).", "HSE06 band edges of a bulk crystal in our DFT code (2 atoms): 4 s on 16 vCPUs (AMD EPYC).", "r²SCAN+rVV10 relaxation of a slab in our DFT code, 3 runs (72 to 162 atoms): 88 to 754 s each on 16 vCPUs (AMD EPYC, Intel Xeon).", "r²SCAN+rVV10 single point of a slab in our DFT code, 3 runs (72 to 162 atoms): 101 to 449 s each on 16 vCPUs (AMD EPYC, Intel Xeon)."]}